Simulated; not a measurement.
{"material": "amorphous Si₆₃Al₃₇ oxynitride with 27% N", "family": "silicate, aluminate and oxynitride glasses", "design": {"Al": 37, "Mg": 0, "Sr": 0, "La": 0, "Y": 0, "Sc": 0, "Ta": 0, "Ti": 0, "nitrogen": 27}, "nominal_atomic_percent": {"Si": 24.24, "Al": 14.24, "O": 44.91, "N": 16.61}, "method": "One small cell of this glass, which a learned potential quenched from the melt. r²SCAN in the DFT code relaxed the atoms without spin, in a cell whose volume the potential had set, and HSE06 was run on the result. A gap lies between a cell's highest filled and lowest empty levels at Γ, so tail and defect states count. The formation energy is from the elements' crystals and O₂ and N₂ molecules, with no correction. The quench is many orders of magnitude faster than any real melt's, and the glass has no hydrogen or pores, so a deposited film may be denser or lighter. This composition may crystallise, unmix or lose nitrogen when it is really melted.", "check_against_measurements": "None of these values has been checked against measurements.", "atoms_in_the_cell": {"Al": 11, "N": 13, "O": 35, "Si": 19}, "shows_crystalline_order": false, "formation_energy_ev_per_atom": -2.41, "r2scan_gap_ev": 3.748, "hse06_gap_ev": 4.71, "relaxation": {"converged": true, "steps": 11, "energy_change_ev": -0.098, "largest_force_left_ev_per_angstrom": 0.05}, "structure_from_the_learned_potential": {"cubic_cell_side_angstrom": 9.928, "positions_angstrom": {"Al": [[8.275, 0.469, 4.651], [4.756, 7.084, 2.362], [3.699, 5.934, 4.517], [3.161, 8.205, 9.599], [9.653, 2.917, 6.507], [8.422, 7.152, 5.952], [2.932, 0.009, 7.284], [1.968, 3.75, 8.317], [2.729, 8.842, 2.949], [4.144, 2.627, 0.429], [0.001, 8.915, 3.096]], "N": [[1.329, 7.737, 9.413], [1.365, 0.065, 6.31], [8.374, 2.005, 5.664], [9.15, 5.981, 9.2], [1.242, 2.678, 5.421], [2.063, 3.226, 2.803], [9.152, 7.748, 1.41], [9.478, 0.181, 9.596], [2.696, 0.608, 3.853], [6.95, 3.74, 3.893], [5.656, 3.457, 1.199], [0.194, 7.335, 6.755], [7.857, 2.052, 9.532]], "O": [[1.152, 8.133, 4.255], [7.913, 8.902, 5.682], [6.889, 4.537, 8.923], [4.765, 5.354, 3.061], [8.207, 6.313, 4.424], [0.831, 5.256, 1.326], [4.563, 2.74, 3.597], [7.397, 6.526, 7.203], [2.911, 8.121, 6.523], [6.396, 7.48, 2.174], [3.082, 9.828, 8.981], [0.257, 2.695, 0.887], [6.373, 0.801, 5.105], [4.453, 6.021, 6.062], [8.232, 5.235, 1.963], [3.619, 8.054, 1.399], [4.251, 7.258, 8.56], [3.357, 3.273, 7.482], [8.126, 9.398, 3.033], [0.498, 2.59, 8.245], [6.993, 0.073, 7.874], [2.154, 5.219, 4.594], [0.041, 0.52, 4.066], [3.625, 1.41, 1.497], [5.42, 8.44, 6.411], [3.757, 7.562, 3.763], [4.353, 0.933, 6.827], [5.253, 2.419, 8.911], [8.843, 4.368, 7.032], [5.82, 3.087, 6.388], [9.709, 4.239, 3.865], [2.588, 3.56, 0.125], [1.229, 9.22, 1.817], [7.033, 9.379, 0.532], [1.601, 5.373, 8.056]], "Si": [[1.422, 3.733, 1.342], [6.591, 3.19, 9.728], [3.25, 1.941, 2.983], [1.305, 8.316, 5.941], [0.622, 6.625, 8.304], [1.337, 3.892, 4.237], [4.671, 2.423, 7.304], [4.361, 7.326, 6.968], [0.393, 8.763, 0.414], [8.259, 4.912, 3.609], [5.541, 3.84, 2.864], [7.566, 8.465, 1.777], [6.87, 2.572, 5.256], [9.593, 1.925, 9.543], [9.302, 5.998, 0.982], [8.031, 5.324, 8.059], [7.735, 0.327, 9.296], [1.399, 1.042, 4.924], [6.523, 9.579, 6.368]]}}, "structure_relaxed_by_dft": {"cubic_cell_side_angstrom": 9.928, "positions_angstrom": {"Al": [[8.241, 0.445, 4.718], [4.76, 7.106, 2.384], [3.713, 5.932, 4.538], [3.184, 8.195, 9.599], [9.637, 2.944, 6.493], [8.356, 7.212, 5.984], [3.038, 9.885, 7.253], [1.977, 3.719, 8.276], [2.707, 8.834, 2.983], [4.145, 2.662, 0.423], [9.922, 8.935, 3.093]], "N": [[1.352, 7.73, 9.407], [1.464, 0.06, 6.309], [8.349, 2.01, 5.705], [9.184, 5.969, 9.18], [1.225, 2.694, 5.393], [2.065, 3.243, 2.779], [9.153, 7.757, 1.384], [9.468, 0.179, 9.573], [2.691, 0.634, 3.837], [6.945, 3.775, 3.897], [5.65, 3.479, 1.206], [0.185, 7.341, 6.734], [7.852, 2.065, 9.546]], "O": [[1.198, 8.146, 4.227], [7.779, 8.945, 5.743], [6.921, 4.559, 8.948], [4.756, 5.366, 3.055], [8.188, 6.34, 4.447], [0.832, 5.262, 1.324], [4.542, 2.771, 3.59], [7.366, 6.531, 7.233], [2.903, 8.044, 6.564], [6.4, 7.482, 2.159], [3.176, 9.803, 8.943], [0.265, 2.687, 0.876], [6.356, 0.857, 5.029], [4.456, 5.94, 6.095], [8.236, 5.27, 1.959], [3.608, 8.067, 1.424], [4.245, 7.179, 8.599], [3.261, 2.94, 7.45], [8.129, 9.373, 3.045], [0.477, 2.601, 8.23], [6.944, 0.109, 7.899], [2.168, 5.216, 4.599], [0.02, 0.49, 4.131], [3.636, 1.433, 1.479], [5.388, 8.377, 6.439], [3.784, 7.574, 3.8], [4.62, 0.8, 6.842], [5.259, 2.467, 8.912], [8.835, 4.4, 7.006], [5.788, 3.108, 6.365], [9.705, 4.288, 3.873], [2.588, 3.582, 0.092], [1.211, 9.251, 1.798], [7.023, 9.401, 0.549], [1.639, 5.358, 8.002]], "Si": [[1.421, 3.742, 1.318], [6.604, 3.22, 9.745], [3.242, 1.952, 2.954], [1.33, 8.304, 5.938], [0.651, 6.619, 8.277], [1.328, 3.911, 4.211], [4.724, 2.364, 7.306], [4.359, 7.242, 7.004], [0.395, 8.762, 0.395], [8.263, 4.96, 3.611], [5.542, 3.858, 2.872], [7.568, 8.468, 1.774], [6.864, 2.584, 5.245], [9.585, 1.927, 9.53], [9.313, 6.014, 0.961], [8.04, 5.334, 8.053], [7.716, 0.342, 9.299], [1.406, 1.049, 4.94], [6.321, 9.678, 6.405]]}}, "run_times": ["a learned potential's quench at 7 K/ps in LAMMPS, 4 melts to a run, 4 runs (400 to 403 atoms): 4,455 to 4,925 s each on 4 vCPUs (AMD EPYC).", "a learned potential's quench of 6 small cells in LAMMPS (78 atoms): 230 s on 4 vCPUs (AMD EPYC).", "r²SCAN relaxation, 6 runs (78 atoms): 15 to 64 s each on 16 vCPUs (Intel Xeon).", "r²SCAN single point, 6 runs (78 atoms): 6 to 14 s each on 16 vCPUs (AMD EPYC, Intel Xeon).", "HSE06 single point, 6 runs (78 atoms): 10 to 46 s each on 16 vCPUs (AMD EPYC, Intel Xeon)."]}